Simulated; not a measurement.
{"series": "Reactions with SiH3N(CH3)2 in the gas: exchange of ligands, by its Si–N(CH3)2, at a precursor's CH3O", "what_changes": "the precursor, which may be a fragment of one or the product of its earlier exchanges, and may never have been made", "about": "These values are gathered from the members' own records, and the series may have further members that aren't given here. A pair of members is compared in the methods that have both. The methods disagree on it if two put it in opposite orders, each by more than any stated margin, and it's otherwise too close to tell if one is within that margin. Signs are counted likewise. A percentage is null where the mean size is within the margin. Agreement between methods doesn't show that they're right.", "quantities": [{"quantity": "the reaction's enthalpy at 298 K, in kJ/mol", "methods_and_checks": ["Single points in def2-TZVPD in PySCF, on ωB97X-D3(BJ) structures (or in a few cases ωB97X-V's) that the learned potential OrbMol-v2 proposed, with harmonic thermal terms. Each is one reaction of free molecules in the gas, which was listed by rule, and the pair may react faster in another way. Against measurements on small molecules, ωB97M-V missed three of our five marks. Its reaction enthalpies are off by 7 kJ/mol on average (8%) in 27 cases with no transition metal, which passed, and by 20 (24%) in 14 with one, which missed. Its 16 rates of abstraction are off threefold on average, which passed. Its 12 other rates are off twentyfold, and their changes between like cases by 106%, which missed. The worst are its only two of transition metals: Ti(NMe2)4 with NH3 is ten million times too slow, for no known reason, and Fe(CO)4 with H2, which changes spin, 20,000 times too fast. Its 20 activation energies are off by 7 kJ/mol (42%), which missed. In that order CCSD(T), which lacks that Ti case, is off by 6%, 16%, elevenfold, eightfold and 21%. Four more cases have no calculated rate. Nearly all the rates are of silanes and germanes, and none is of Mo, W, Ru, Rh or Ir, nor of an exchange between centres, a silylation, an addition to an oxo or a transfer of O."], "members": [{"member": "Hf(CH3O)4 + SiH3N(CH3)2 → Hf(N(CH3)2)(CH3O)3 + SiH3OCH3", "note": "Its own record has doubts.", "ωB97M-V": 31.7, "PW6B95-D3(BJ)": 32.4, "PBE0-D3(BJ)": 31.7, "r²SCAN-D4": 29.5}, {"member": "Nb(CH3O)5 + SiH3N(CH3)2 → Nb(N(CH3)2)(CH3O)4 + SiH3OCH3", "note": "Its own record has doubts.", "ωB97M-V": 6.3, "PW6B95-D3(BJ)": 5.7, "PBE0-D3(BJ)": 7.4, "r²SCAN-D4": 8.2}, {"member": "Si(OCH3)4 + SiH3N(CH3)2 → Si(N(CH3)2)(OCH3)3 + SiH3OCH3", "ωB97M-V": 5.0, "PW6B95-D3(BJ)": 5.1, "PBE0-D3(BJ)": 5.9, "r²SCAN-D4": 6.2}, {"member": "Ta(CH3O)5 + SiH3N(CH3)2 → Ta(N(CH3)2)(CH3O)4 + SiH3OCH3", "ωB97M-V": 6.1, "PW6B95-D3(BJ)": 6.4, "PBE0-D3(BJ)": 8.0, "r²SCAN-D4": 8.4}], "agreement": {"margin": 4.0, "all methods": {"on_each_member's_sign": {"agree": 4, "disagree": 0}, "on_each_pair's_order": {"agree": 3, "disagree": 0, "too_close_to_tell": 3}}, "PW6B95-D3(BJ) against ωB97M-V": {"on_each_member's_sign": {"agree": 4, "disagree": 0}, "on_each_pair's_order": {"agree": 3, "disagree": 0, "too_close_to_tell": 3}, "mean_difference": 0.125, "mean_absolute_difference_as_percent_of_the_mean_size": 3.5, "mean_absolute_difference_in_changes_between_members_as_percent_of_their_mean_size": 5.1}, "PBE0-D3(BJ) against ωB97M-V": {"on_each_member's_sign": {"agree": 4, "disagree": 0}, "on_each_pair's_order": {"agree": 3, "disagree": 0, "too_close_to_tell": 3}, "mean_difference": 0.975, "mean_absolute_difference_as_percent_of_the_mean_size": 7.9, "mean_absolute_difference_in_changes_between_members_as_percent_of_their_mean_size": 7.3}, "r²SCAN-D4 against ωB97M-V": {"on_each_member's_sign": {"agree": 4, "disagree": 0}, "on_each_pair's_order": {"agree": 3, "disagree": 0, "too_close_to_tell": 3}, "mean_difference": 0.8, "mean_absolute_difference_as_percent_of_the_mean_size": 15.5, "mean_absolute_difference_in_changes_between_members_as_percent_of_their_mean_size": 17.7}}}, {"quantity": "the enthalpy of the fastest path's highest saddle over the free reactants at 298 K, in kJ/mol", "methods_and_checks": ["Single points in def2-TZVPD in PySCF, on ωB97X-D3(BJ) structures (or in a few cases ωB97X-V's) that the learned potential OrbMol-v2 proposed, with harmonic thermal terms. Each is one reaction of free molecules in the gas, which was listed by rule, and the pair may react faster in another way. Against measurements on small molecules, ωB97M-V missed three of our five marks. Its reaction enthalpies are off by 7 kJ/mol on average (8%) in 27 cases with no transition metal, which passed, and by 20 (24%) in 14 with one, which missed. Its 16 rates of abstraction are off threefold on average, which passed. Its 12 other rates are off twentyfold, and their changes between like cases by 106%, which missed. The worst are its only two of transition metals: Ti(NMe2)4 with NH3 is ten million times too slow, for no known reason, and Fe(CO)4 with H2, which changes spin, 20,000 times too fast. Its 20 activation energies are off by 7 kJ/mol (42%), which missed. In that order CCSD(T), which lacks that Ti case, is off by 6%, 16%, elevenfold, eightfold and 21%. Four more cases have no calculated rate. Nearly all the rates are of silanes and germanes, and none is of Mo, W, Ru, Rh or Ir, nor of an exchange between centres, a silylation, an addition to an oxo or a transfer of O."], "members": [{"member": "Hf(CH3O)4 + SiH3N(CH3)2 → Hf(N(CH3)2)(CH3O)3 + SiH3OCH3", "note": "Its own record has doubts.", "ωB97M-V": 20.7, "PW6B95-D3(BJ)": 20.1, "PBE0-D3(BJ)": 23.2, "r²SCAN-D4": 20.2}, {"member": "Nb(CH3O)5 + SiH3N(CH3)2 → Nb(N(CH3)2)(CH3O)4 + SiH3OCH3", "note": "Its own record has doubts.", "ωB97M-V": -11.7, "PW6B95-D3(BJ)": -16.1, "PBE0-D3(BJ)": -4.0, "r²SCAN-D4": -4.3}, {"member": "Si(OCH3)4 + SiH3N(CH3)2 → Si(N(CH3)2)(OCH3)3 + SiH3OCH3", "ωB97M-V": 32.9, "PW6B95-D3(BJ)": 32.7, "PBE0-D3(BJ)": 37.7, "r²SCAN-D4": 38.3}], "agreement": {"margin": 4.0, "all methods": {"on_each_member's_sign": {"agree": 2, "disagree": 0, "too_close_to_tell": 1}, "on_each_pair's_order": {"agree": 3, "disagree": 0}}, "PW6B95-D3(BJ) against ωB97M-V": {"on_each_member's_sign": {"agree": 3, "disagree": 0}, "on_each_pair's_order": {"agree": 3, "disagree": 0}, "mean_difference": -1.73, "mean_absolute_difference_as_percent_of_the_mean_size": 8.0, "mean_absolute_difference_in_changes_between_members_as_percent_of_their_mean_size": 9.4}, "PBE0-D3(BJ) against ωB97M-V": {"on_each_member's_sign": {"agree": 2, "disagree": 0, "too_close_to_tell": 1}, "on_each_pair's_order": {"agree": 3, "disagree": 0}, "mean_difference": 5.0, "mean_absolute_difference_as_percent_of_the_mean_size": 23.0, "mean_absolute_difference_in_changes_between_members_as_percent_of_their_mean_size": 11.7}, "r²SCAN-D4 against ωB97M-V": {"on_each_member's_sign": {"agree": 3, "disagree": 0}, "on_each_pair's_order": {"agree": 3, "disagree": 0}, "mean_difference": 4.1, "mean_absolute_difference_as_percent_of_the_mean_size": 20.4, "mean_absolute_difference_in_changes_between_members_as_percent_of_their_mean_size": 17.7}}}]}